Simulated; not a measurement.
{"series": "Grain boundaries in TaC (rock salt): the misorientation of the (310) twin, on other planes through [001]", "what_changes": "the plane's inclination to (310)", "about": "These values are gathered from the members' own records, and the series may have further members that aren't given here. A pair of members is compared in the methods that have both. The methods disagree on it if two put it in opposite orders, each by more than any stated margin, and it's otherwise too close to tell if one is within that margin. Signs are counted likewise. A percentage is null where the mean size is within the margin. Agreement between methods doesn't show that they're right.", "quantities": [{"quantity": "the boundary's energy, in J/m²", "methods_and_checks": ["DFT at 0 K in the DFT code, on the lowest form that a search with potentials found, but for any that was set aside. r²SCAN relaxed it, and PBEsol and RPBE are single points, scaled to their own bulk volumes. The boundary has the crystal's own composition. The parted faces keep the boundary's repeat, with no larger reconstruction, and may keep part of the boundary. A larger repeat or a further search may find a weaker cut. Our energies of conducting compounds' boundaries have no lab check, as we found no usable measurement."], "members": [{"member": "0.0°, Σ5 (310)[001] symmetric tilt boundary", "r²SCAN": 2.059, "PBEsol": 2.438, "RPBE": 1.803}, {"member": "45.0°, Σ5 (210)[001] symmetric tilt boundary", "r²SCAN": 1.807, "PBEsol": 2.17, "RPBE": 1.629}], "agreement": {"margin": 0.02, "all methods": {"on_each_member's_sign": {"agree": 2, "disagree": 0}, "on_each_pair's_order": {"agree": 1, "disagree": 0}}, "PBEsol against r²SCAN": {"on_each_member's_sign": {"agree": 2, "disagree": 0}, "on_each_pair's_order": {"agree": 1, "disagree": 0}, "mean_difference": 0.371, "mean_absolute_difference_as_percent_of_the_mean_size": 19.2, "mean_absolute_difference_in_changes_between_members_as_percent_of_their_mean_size": 6.3}, "RPBE against r²SCAN": {"on_each_member's_sign": {"agree": 2, "disagree": 0}, "on_each_pair's_order": {"agree": 1, "disagree": 0}, "mean_difference": -0.217, "mean_absolute_difference_as_percent_of_the_mean_size": 11.2, "mean_absolute_difference_in_changes_between_members_as_percent_of_their_mean_size": 31.0}}}, {"quantity": "the work of separation, in J/m²", "methods_and_checks": ["DFT at 0 K in the DFT code, on the lowest form that a search with potentials found, but for any that was set aside. r²SCAN relaxed it, and PBEsol and RPBE are single points, scaled to their own bulk volumes. The boundary has the crystal's own composition. The parted faces keep the boundary's repeat, with no larger reconstruction, and may keep part of the boundary. A larger repeat or a further search may find a weaker cut. Our energies of conducting compounds' boundaries have no lab check, as we found no usable measurement."], "members": [{"member": "0.0°, Σ5 (310)[001] symmetric tilt boundary", "r²SCAN": 2.44, "PBEsol": 2.51, "RPBE": 1.97}, {"member": "45.0°, Σ5 (210)[001] symmetric tilt boundary", "r²SCAN": 3.26, "PBEsol": 3.35, "RPBE": 2.68}], "agreement": {"margin": 0.04, "all methods": {"on_each_member's_sign": {"agree": 2, "disagree": 0}, "on_each_pair's_order": {"agree": 1, "disagree": 0}}, "PBEsol against r²SCAN": {"on_each_member's_sign": {"agree": 2, "disagree": 0}, "on_each_pair's_order": {"agree": 1, "disagree": 0}, "mean_difference": 0.08, "mean_absolute_difference_as_percent_of_the_mean_size": 2.8, "mean_absolute_difference_in_changes_between_members_as_percent_of_their_mean_size": 2.4}, "RPBE against r²SCAN": {"on_each_member's_sign": {"agree": 2, "disagree": 0}, "on_each_pair's_order": {"agree": 1, "disagree": 0}, "mean_difference": -0.525, "mean_absolute_difference_as_percent_of_the_mean_size": 18.4, "mean_absolute_difference_in_changes_between_members_as_percent_of_their_mean_size": 13.4}}}, {"quantity": "the excess volume, in Å³/Å²", "methods_and_checks": ["DFT at 0 K in the DFT code, on the lowest form that a search with potentials found, but for any that was set aside. r²SCAN relaxed it, and PBEsol and RPBE are single points, scaled to their own bulk volumes. The boundary has the crystal's own composition. The parted faces keep the boundary's repeat, with no larger reconstruction, and may keep part of the boundary. A larger repeat or a further search may find a weaker cut. Our energies of conducting compounds' boundaries have no lab check, as we found no usable measurement."], "members": [{"member": "0.0°, Σ5 (310)[001] symmetric tilt boundary", "r²SCAN": 1.33}, {"member": "45.0°, Σ5 (210)[001] symmetric tilt boundary", "r²SCAN": 1.01}]}]}